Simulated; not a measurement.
{"material": "P6₃/mmc Ti₂AlN(0001) on P-3m1 CaZn₂P₂(0001)", "family": "metals on semiconductors and insulators", "design": {"substrate": "CaZn2P2", "film": "Ti2AlN", "fit": 1}, "method": "One abrupt interface between two stoichiometric slabs in vacuum, at 0 K, with the film strained to the substrate. Indices are on the axes of each space group's standard setting. Each crystal was relaxed beforehand in r²SCAN+rVV10 in VASP. The learned potential PET-MAD ranked its faces and endings, and with D3 chose the arrangement, and but for magnetic metals and some other magnets set the film's thinning and inner displacements and each slab's far face, which DFT holds as they are. r²SCAN+rVV10 in our DFT code (PAW, 480 eV, dipole correction) relaxed up to 6 Å on each side of the interface, and the same atoms of each slab alone, for up to three pairs of endings. The values are those of the pair with the highest work of separation less the cost of its two cuts, which is the potential's less what the bare slabs gain in DFT. Band edges are those of the unstrained bulk crystals in HSE06, plus any spin–orbit shift from r²SCAN in VASP, lined up by the atoms' potentials in each slab's middle, and followed to the interface along any field there.", "check_against_measurements": {"summary": "The barriers were compared with published measurements on 249 pairs, whatever face was measured and with a pair's two barriers related by its measured gap, and were 0.45 eV off for electrons and 0.53 for holes (root mean square), with the largest misses on wide gaps. Their differences between two substrates under one metal beat predicting none, though for electrons only narrowly without the gaps of over 5 eV, but those between two metals on one substrate didn't: they were 0.44 eV off against 0.38, though 70% of those measured at 0.2 eV or more had the right sign. The works were compared with those of 62 pairs, mostly from liquid drops on ceramics or glass and then raised by 28% (the median by which the solid metals' calculated surface energies exceed their liquids' measured surface tensions), and were 0.76 J/m² too high on average, most of all on nitrides, SiC and diamond, and their differences were worse than predicting none (1.04 against 0.54 J/m²). The dipole is unchecked. Where two metals' barriers were calculated to differ by 0.65 eV or more, the measured difference was typically a third of that, so a ranking of metals is the calculation's, and may not hold in real contacts. The 25 electron barriers that were calculated at 0.6 eV or less, with 1.5 eV or more for holes, were 0.5 eV too low on average. About a fifth of the library was added after this comparison: most of its magnets, ordered alloys and semimetals, every crystal of over 24 atoms, and those with Pr, Nd or a noble gas. Eleven electron barriers with those metals, seven of them Cr's, were then 0.77 eV off, or 0.43 without Cr on BN, which was 2.2 eV too low. Three more were stopped unfinished.", "properties": {"electron barrier": {"bar": "missed, with an error in a change of substrate of 0.63 eV, against a bar of 0.40 and 1.31 for predicting no change", "least_change_taken_as_resolved": "0.65 eV"}, "hole barrier": {"bar": "missed, with an error in a change of substrate of 0.80 eV, against a bar of 0.40 and 1.71 for predicting no change", "least_change_taken_as_resolved": "0.8 eV"}}, "failed": {"a barrier's change between two metals on one substrate": "an error of 0.44 eV, against a bar of 0.40 and 0.38 for predicting no change", "work of separation": "an error in a change of 1.04 J/m², against a bar of 0.45 and 0.54 for predicting no change"}}, "known_limit": "Against measurements of liquid metals on crystals with a gap, this method's works of separation did worse than predicting no change. They are those of ideal, clean faces, and can be many times the measured ones, above all on diamond, SiC and nitrides.", "warnings": ["Nothing tests how far the two crystals would react in time, or whether this interface could be grown. Other faces, endings or oxygen contents can give very different values."], "substrate": {"formula": "CaZn2P2", "space_group": "P-3m1", "lattice_lengths_A": [4.004, 4.004, 6.79], "face": "(0001)", "cells_in_the_ending": 1, "outer_planes_before_relaxing": "Zn, P at 0.7 Å, Ca at 2.5 Å", "on_the_relaxed_bare_face": "each element's outermost atom lies at a depth of 0.0 Å for Zn, 0.3 Å for P and 2.3 Å for Ca", "hse06_gap_eV": 1.5, "r2scan_rvv10_gap_without_spin_orbit_coupling_eV": 1.08, "spin_orbit_coupling_included": true, "bare_ionisation_energy_eV": 4.84, "bare_electron_affinity_eV": 3.34}, "film": {"formula": "Ti2AlN", "space_group": "P6_3/mmc", "lattice_lengths_A": [2.975, 2.975, 13.605], "face": "(0001)", "cells_in_the_ending": 1, "outer_planes_before_relaxing": "Ti, N at 1.2 Å, Ti at 2.3 Å", "on_the_relaxed_bare_face": "each element's outermost atom lies at a depth of 0.0 Å for Ti, 1.1 Å for N and 4.5 Å for Al", "note": "The lattice lengths are the unstrained crystal's, and the bare levels the strained film's.", "bare_work_function_eV": 4.9}, "fit": "7 cells of Ti₂AlN(0001) on 4 of CaZn₂P₂(0001), with [1-540] along [11-20], in 55.5 Å² and 136 atoms; the film is strained by +1.7% and +1.7% in the plane and −0.8% along its normal", "values": {"electron_barrier_eV": 0.57, "hole_barrier_eV": 0.93, "work_of_separation_J_per_m2": 2.7, "shortest_distance_across_A": 2.52, "interface_dipole_eV": 0.99}, "standard_errors": {}, "definitions": {"electron_barrier_eV": "The substrate's conduction edge less the Fermi level.", "hole_barrier_eV": "The Fermi level less the substrate's valence edge.", "work_of_separation_J_per_m2": "The energy to part the interface into two relaxed slabs, with the film still strained.", "shortest_distance_across_A": "The shortest distance between an atom of the substrate and one of the film.", "interface_dipole_eV": "How far joining raises the film's levels against the substrate's, from where a common vacuum level puts them."}, "search": ["the learned potential PET-MAD, with D3's dispersion, relaxed 32 placings of 2 pairs of endings, and has a work of separation of 3.17 J/m² for this one", "CaZn₂P₂ ends, before relaxing and in one cell of its face, in Zn, P at 0.7 Å, Ca at 2.5 Å", "Ti₂AlN ends, before relaxing and in one cell of its face, in Ti, N at 1.2 Å, Ti at 2.3 Å"], "other_endings": [], "bonding": "shortest distance across 2.52 Å (Ti–Zn, the film's atom first); contacts within 1.17 times their covalent radii and 0.7 Å of both atoms' shortest: Ti–Zn 21.6 per nm² at 2.52–2.83 Å, Ti–P 12.6 per nm² at 2.66–2.95 Å", "structure": {"cell_A": [[8.007, 0.0, 0.0], [-4.004, 6.935, 0.0], [0.0, 0.0, 51.2]], "symbols": "Zn P Ca P Zn Zn P Ca P Zn Zn P Ca P Zn Zn P Ca P Zn Zn P Ca P Zn Zn P Ca P Zn Zn P Ca P Zn Zn P Ca P Zn Zn P Ca P Zn Zn P Ca P Zn Zn P Ca P Zn Zn P Ca P Zn Zn P Ca P Zn Zn P Ca P Zn Zn P Ca P Zn Zn P Ca P Zn Al Ti N Ti Al Ti N Ti Al Ti N Ti Al Ti N Ti Al Ti N Ti Al Ti N Ti Al Ti N Ti Al Ti N Ti Al Ti N Ti Al Ti N Ti Al Ti N Ti Al Ti N Ti Al Ti N Ti Al Ti N Ti", "substrate_atoms": 80, "positions_from_the_learned_potential_A": [[2.0, 1.16, 6.52], [-0.0, 2.31, 6.87], [4.0, 6.93, 8.79], [2.0, 1.16, 10.56], [0.0, 2.31, 11.25], [2.0, 1.16, 13.06], [0.0, 2.31, 13.76], [0.0, 0.0, 15.55], [2.0, 1.16, 17.34], [0.0, 2.31, 18.04], [2.0, 1.16, 19.85], [0.0, 2.31, 20.56], [0.0, 0.0, 22.34], [2.0, 1.16, 24.13], [0.0, 2.31, 24.83], [2.0, 1.16, 26.64], [-0.0, 2.31, 27.32], [-0.03, 0.06, 29.05], [2.13, 1.28, 31.31], [0.0, 2.3, 31.34], [-0.0, 4.62, 6.52], [-2.0, 5.78, 6.87], [6.0, 3.47, 8.79], [-0.0, 4.62, 10.56], [-2.0, 5.78, 11.25], [0.0, 4.62, 13.06], [-2.0, 5.78, 13.76], [-2.0, 3.47, 15.55], [0.0, 4.62, 17.34], [-2.0, 5.78, 18.04], [0.0, 4.62, 19.85], [-2.0, 5.78, 20.56], [-2.0, 3.47, 22.34], [0.0, 4.62, 24.13], [-2.0, 5.78, 24.83], [0.0, 4.62, 26.64], [-1.99, 5.79, 27.36], [-1.94, 3.46, 29.05], [-0.18, 4.65, 31.32], [-2.42, 5.91, 31.47], [6.0, 1.16, 6.52], [4.0, 2.31, 6.87], [-0.0, 6.93, 8.79], [6.01, 1.16, 10.56], [4.0, 2.31, 11.25], [6.01, 1.16, 13.06], [4.0, 2.31, 13.76], [4.0, 0.0, 15.55], [6.01, 1.16, 17.34], [4.0, 2.31, 18.04], [6.01, 1.16, 19.85], [4.0, 2.31, 20.56], [4.0, 0.0, 22.34], [6.01, 1.16, 24.13], [4.0, 2.31, 24.83], [6.01, 1.16, 26.64], [4.01, 2.29, 27.36], [-0.0, 6.93, 29.23], [6.06, 0.98, 31.32], [4.32, 2.61, 31.47], [4.0, 4.62, 6.52], [2.0, 5.78, 6.87], [2.0, 3.47, 8.79], [4.0, 4.62, 10.56], [2.0, 5.78, 11.25], [4.0, 4.62, 13.06], [2.0, 5.78, 13.76], [2.0, 3.47, 15.55], [4.0, 4.62, 17.34], [2.0, 5.78, 18.04], [4.0, 4.62, 19.85], [2.0, 5.78, 20.56], [2.0, 3.47, 22.34], [4.0, 4.62, 24.13], [2.0, 5.78, 24.83], [4.0, 4.62, 26.64], [1.98, 5.78, 27.36], [1.96, 3.41, 29.05], [4.0, 4.62, 30.45], [2.1, 5.35, 31.47], [0.01, 6.93, 44.68], [3.44, 1.65, 42.47], [5.15, 1.32, 41.31], [4.01, 0.0, 40.18], [3.44, 1.66, 37.98], [4.01, 0.0, 35.8], [5.14, 1.35, 34.68], [3.39, 1.65, 33.62], [1.73, 1.98, 44.68], [1.15, 3.63, 42.47], [2.86, 3.31, 41.31], [1.72, 1.98, 40.18], [1.15, 3.64, 37.98], [1.7, 1.99, 35.78], [2.85, 3.31, 34.62], [1.11, 3.67, 33.48], [-2.85, 5.94, 44.68], [0.58, 0.66, 42.47], [2.29, 0.33, 41.31], [-2.86, 5.95, 40.18], [0.58, 0.67, 37.98], [-2.88, 5.93, 35.77], [2.27, 0.31, 34.68], [0.63, 0.67, 33.49], [-0.56, 3.96, 44.68], [-1.14, 5.61, 42.47], [0.58, 5.29, 41.31], [-0.57, 3.97, 40.18], [-1.14, 5.62, 37.98], [-0.56, 3.95, 35.78], [0.61, 5.28, 34.68], [-1.12, 5.58, 33.62], [6.87, 0.99, 44.68], [6.3, 2.64, 42.47], [0.0, 2.31, 41.31], [6.87, 0.99, 40.18], [6.3, 2.65, 37.98], [6.88, 1.0, 35.78], [0.0, 2.31, 34.67], [6.28, 2.6, 33.48], [2.3, 4.95, 44.68], [1.72, 6.6, 42.47], [3.44, 6.28, 41.31], [2.29, 4.96, 40.18], [1.72, 6.61, 37.98], [2.32, 4.94, 35.77], [3.45, 6.28, 34.62], [1.74, 6.64, 33.62], [4.59, 2.97, 44.68], [4.01, 4.62, 42.47], [-2.28, 4.3, 41.31], [4.58, 2.98, 40.18], [4.01, 4.63, 37.98], [4.58, 3.0, 35.77], [-2.29, 4.28, 34.62], [4.01, 4.62, 33.36]], "relaxed_positions_A": [[2.0, 1.16, 6.52], [-0.0, 2.31, 6.87], [4.0, 6.93, 8.79], [2.0, 1.16, 10.56], [0.0, 2.31, 11.25], [2.0, 1.16, 13.06], [0.0, 2.31, 13.76], [0.0, 0.0, 15.55], [2.0, 1.16, 17.34], [0.0, 2.31, 18.04], [2.0, 1.16, 19.85], [0.0, 2.31, 20.56], [0.0, 0.0, 22.34], [2.0, 1.16, 24.13], [0.0, 2.31, 24.83], [2.0, 1.16, 26.64], [0.0, 2.31, 27.31], [-0.01, 0.06, 29.06], [2.1, 1.31, 31.29], [-0.01, 2.3, 31.33], [-0.0, 4.62, 6.52], [-2.0, 5.78, 6.87], [6.0, 3.47, 8.79], [-0.0, 4.62, 10.56], [-2.0, 5.78, 11.25], [0.0, 4.62, 13.06], [-2.0, 5.78, 13.76], [-2.0, 3.47, 15.55], [0.0, 4.62, 17.34], [-2.0, 5.78, 18.04], [0.0, 4.62, 19.85], [-2.0, 5.78, 20.56], [-2.0, 3.47, 22.34], [0.0, 4.62, 24.13], [-2.0, 5.78, 24.83], [0.0, 4.62, 26.64], [-1.98, 5.79, 27.35], [-1.95, 3.45, 29.06], [-0.2, 4.63, 31.33], [-2.42, 5.89, 31.5], [6.0, 1.16, 6.52], [4.0, 2.31, 6.87], [-0.0, 6.93, 8.79], [6.01, 1.16, 10.56], [4.0, 2.31, 11.25], [6.01, 1.16, 13.06], [4.0, 2.31, 13.76], [4.0, 0.0, 15.55], [6.01, 1.16, 17.34], [4.0, 2.31, 18.04], [6.01, 1.16, 19.85], [4.0, 2.31, 20.56], [4.0, 0.0, 22.34], [6.01, 1.16, 24.13], [4.0, 2.31, 24.83], [6.01, 1.16, 26.64], [4.01, 2.29, 27.35], [-0.01, 6.93, 29.31], [6.07, 0.98, 31.31], [4.3, 2.62, 31.49], [4.0, 4.62, 6.52], [2.0, 5.78, 6.87], [2.0, 3.47, 8.79], [4.0, 4.62, 10.56], [2.0, 5.78, 11.25], [4.0, 4.62, 13.06], [2.0, 5.78, 13.76], [2.0, 3.47, 15.55], [4.0, 4.62, 17.34], [2.0, 5.78, 18.04], [4.0, 4.62, 19.85], [2.0, 5.78, 20.56], [2.0, 3.47, 22.34], [4.0, 4.62, 24.13], [2.0, 5.78, 24.83], [4.0, 4.62, 26.64], [1.99, 5.79, 27.35], [1.97, 3.43, 29.05], [4.0, 4.63, 30.46], [2.09, 5.38, 31.48], [0.02, 6.93, 44.74], [3.44, 1.65, 42.53], [5.16, 1.32, 41.37], [4.01, -0.0, 40.23], [3.44, 1.65, 38.04], [4.02, 0.0, 35.86], [5.15, 1.37, 34.69], [3.4, 1.62, 33.62], [1.73, 1.97, 44.74], [1.16, 3.63, 42.53], [2.87, 3.3, 41.37], [1.73, 1.98, 40.23], [1.16, 3.63, 38.04], [1.71, 1.99, 35.82], [2.87, 3.31, 34.64], [1.13, 3.65, 33.48], [-2.84, 5.94, 44.74], [0.58, 0.65, 42.53], [2.3, 0.33, 41.37], [-2.85, 5.94, 40.23], [0.58, 0.66, 38.04], [-2.88, 5.94, 35.8], [2.27, 0.31, 34.7], [0.61, 0.69, 33.48], [-0.55, 3.95, 44.74], [-1.13, 5.61, 42.53], [0.58, 5.28, 41.37], [-0.56, 3.96, 40.23], [-1.13, 5.61, 38.04], [-0.56, 3.94, 35.83], [0.62, 5.27, 34.7], [-1.1, 5.61, 33.64], [6.88, 0.98, 44.74], [6.3, 2.64, 42.53], [0.01, 2.31, 41.37], [6.87, 0.99, 40.23], [6.3, 2.64, 38.04], [6.89, 1.0, 35.83], [0.0, 2.32, 34.7], [6.3, 2.63, 33.47], [2.31, 4.94, 44.74], [1.73, 6.6, 42.53], [3.44, 6.27, 41.37], [2.3, 4.95, 40.23], [1.73, 6.6, 38.04], [2.31, 4.94, 35.8], [3.44, 6.28, 34.63], [1.71, 6.66, 33.63], [4.59, 2.96, 44.74], [4.02, 4.62, 42.53], [-2.28, 4.29, 41.37], [4.59, 2.97, 40.23], [4.02, 4.62, 38.04], [4.59, 2.99, 35.8], [-2.28, 4.29, 34.65], [4.02, 4.63, 33.41]], "largest_force_eV_per_A": 0.019}, "run_times": ["structure search with the learned potential PET-MAD and D3 (136 atoms): 169 s on 16 vCPUs (AMD EPYC).", "r²SCAN+rVV10 potentials and edges of a bulk crystal in our DFT code (5 atoms): 6 s on 16 vCPUs (AMD EPYC).", "HSE06 band edges of a bulk crystal in our DFT code (5 atoms): 8 s on 16 vCPUs (AMD EPYC).", "r²SCAN+rVV10 relaxation of a slab in our DFT code, 3 runs (56 to 136 atoms): 44 to 248 s each on 16 vCPUs (AMD EPYC).", "r²SCAN+rVV10 single point of a slab in our DFT code (136 atoms): 310 s on 60 vCPUs (Intel Xeon).", "r²SCAN+rVV10 single point of a slab in our DFT code, 2 runs (56 to 80 atoms): 69 to 197 s each on 16 vCPUs (AMD EPYC)."]}